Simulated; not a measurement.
{"formula": "FrRb2H3", "space_group": "P-3m1", "property": "band gap", "method": {"name": "HSE06, without phonons or spin–orbit coupling, but for the values that name the coupling", "program": "dft", "known_error": "In our tests on 150 semiconductors to which it gave 1 to 4 eV, HSE06 missed the measured gap by 0.3 eV on average, and was up to about 1 eV too narrow in ionic ones."}, "notes": ["The change that spin–orbit coupling makes to the gap is from HSE06 made self-consistent with it.", "The remaining notes are on the crystal's structure and ground state.", "Nearly all the compounds of Fr from which the hull is built are copies of like elements' compounds, so a missing competing phase is likelier than usual."], "values": {"band_gap_eV": 3.23, "gap_type": "direct", "valence_top_at": "A", "conduction_bottom_at": "A", "least_direct_gap_eV": 3.23, "band_gap_with_spin_orbit_eV": 3.21, "least_direct_gap_with_spin_orbit_eV": 3.21}, "structure": {"cell": {"a": 4.307, "c": 10.609}, "sites": [["Fr", "1a", 0, 0, 0], ["Rb", "2d", "1/3", "2/3", 0.3414], ["H", "1b", 0, 0, 0.5], ["H", "2d", "1/3", "2/3", 0.8148]], "relaxed_in": "r²SCAN+rVV10", "starting_structure": "a guess, made by putting other elements into another crystal's structure, with its cell estimated from like compounds, by learned potentials and a fit to DFT's volumes"}, "ground_state": {"method": "r²SCAN+rVV10", "program": "dft", "energy_above_hull_meV_per_atom": 6, "band_gap_eV": 2.62, "band_gap_with_spin_orbit_eV": 2.61, "magnetic_order": "none"}, "run_times": {"this_property": ["HSE06 single point with band energies, 2 runs (6 atoms): 5 s (36 k-points, bands at 2 k-points) and 6 s (81 k-points, bands at 4 k-points) on 16 vCPUs (AMD EPYC).", "HSE06+SOC single point with band energies (6 atoms, 36 k-points, bands at 2 k-points): 12 min on 16 vCPUs (Intel Xeon).", "Together these used 3.3 vCPU-hours."]}}